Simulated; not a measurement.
{"formula": "Sr3MoO6", "space_group": "P1", "property": "Bader charges", "method": {"name": "r²SCAN, with Bader's analysis of the density", "program": "our DFT code", "known_error": "In our tests on over 100 crystals, our DFT code's and VASP's mean charges of an element differed by 0.01 e in the median, and by about 0.3 e at most, in perchlorates, where our DFT code's match a calculation with all the electrons."}, "notes": ["Sites are numbered by element in the order of the structure's list, and are given only where an element's atoms differ by 0.05 e or more.", "A Bader charge is not an oxidation state: in a salt it's usually smaller, and in an alloy it also counts how the atoms share the space.", "Our own script averages the atoms' charges, and gives any maximum of the density on a bond between two like atoms of a non-metal or metalloid to those atoms.", "The remaining notes are on the crystal's structure and ground state.", "The gap in r²SCAN is typically 20 to 30% too narrow, by our tests."], "structure": {"cell": {"a": 10.092, "b": 10.104, "c": 10.14, "alpha": 80.57, "beta": 71.43, "gamma": 60.53}, "sites": [["Sr", "1a", 0, 0, 0], ["Sr", "1a", 0.0134, 0.078, 0.6509], ["Sr", "1a", 0.0452, 0.3883, 0.6895], ["Sr", "1a", 0.1023, 0.7273, 0.4807], ["Sr", "1a", 0.1827, 0.0418, 0.2581], ["Sr", "1a", 0.3065, 0.3403, 0.9826], ["Sr", "1a", 0.3205, 0.6699, 0.1056], ["Sr", "1a", 0.3454, 0.7412, 0.7225], ["Sr", "1a", 0.4223, 0.045, 0.4938], ["Sr", "1a", 0.437, 0.4018, 0.604], ["Sr", "1a", 0.5529, 0.3268, 0.2232], ["Sr", "1a", 0.5949, 0.9639, 0.1206], ["Sr", "1a", 0.6321, 0.7104, 0.9087], ["Sr", "1a", 0.7012, 0.0088, 0.7043], ["Sr", "1a", 0.7302, 0.6817, 0.5554], ["Sr", "1a", 0.8141, 0.3414, 0.4299], ["Sr", "1a", 0.8986, 0.3876, 0.0583], ["Sr", "1a", 0.9283, 0.688, 0.2121], ["Mo", "1a", 0.0023, 0.6915, 0.8527], ["Mo", "1a", 0.1774, 0.3593, 0.342], ["Mo", "1a", 0.3407, 0.041, 0.8456], ["Mo", "1a", 0.5012, 0.693, 0.3498], ["Mo", "1a", 0.6673, 0.3584, 0.856], ["Mo", "1a", 0.8419, 0.0249, 0.3414], ["O", "1a", 0.0121, 0.5463, 0.4327], ["O", "1a", 0.0485, 0.3806, 0.2269], ["O", "1a", 0.0594, 0.8607, 0.2405], ["O", "1a", 0.074, 0.4765, 0.8828], ["O", "1a", 0.08, 0.2455, 0.4724], ["O", "1a", 0.1064, 0.7032, 0.9746], ["O", "1a", 0.1827, 0.155, 0.9936], ["O", "1a", 0.1859, 0.6327, 0.693], ["O", "1a", 0.2191, 0.0685, 0.7256], ["O", "1a", 0.2706, 0.4579, 0.1992], ["O", "1a", 0.2891, 0.3403, 0.4696], ["O", "1a", 0.3103, 0.8547, 0.472], ["O", "1a", 0.3171, 0.8637, 0.9295], ["O", "1a", 0.3512, 0.1651, 0.2607], ["O", "1a", 0.3896, 0.195, 0.7428], ["O", "1a", 0.3872, 0.5871, 0.3521], ["O", "1a", 0.4465, 0.8023, 0.1862], ["O", "1a", 0.4565, 0.4838, 0.8423], ["O", "1a", 0.5087, 0.9925, 0.9217], ["O", "1a", 0.5223, 0.8833, 0.6982], ["O", "1a", 0.5544, 0.5842, 0.5242], ["O", "1a", 0.6065, 0.2251, 0.9815], ["O", "1a", 0.6175, 0.802, 0.347], ["O", "1a", 0.616, 0.4784, 0.0183], ["O", "1a", 0.6489, 0.1888, 0.434], ["O", "1a", 0.6898, 0.5295, 0.2605], ["O", "1a", 0.7192, 0.2532, 0.6901], ["O", "1a", 0.7415, 0.4992, 0.7439], ["O", "1a", 0.7758, -0.0024, 0.1997], ["O", "1a", 0.8043, 0.8816, 0.4608], ["O", "1a", 0.8222, 0.7178, 0.0103], ["O", "1a", 0.881, 0.7071, 0.73], ["O", "1a", 0.8867, 0.2436, 0.8678], ["O", "1a", 0.8933, 0.1761, 0.2202], ["O", "1a", 0.9396, 0.9054, 0.8135], ["O", "1a", 0.9563, 0.0318, 0.4573]], "relaxed_in": "r²SCAN", "starting_structure": "a guess, made by putting other elements into another crystal's structure, and relaxing or resizing it with learned potentials"}, "values": {"mean_charges_e": {"Sr": 1.61, "Mo": 2.86, "O": -1.28}, "charges_of_unlike_sites_e": {"Sr1": 1.62, "Sr2": 1.58, "Sr3": 1.62, "Sr4": 1.62, "Sr5": 1.63, "Sr6": 1.64, "Sr7": 1.6, "Sr8": 1.6, "Sr9": 1.63, "Sr10": 1.63, "Sr11": 1.62, "Sr12": 1.61, "Sr13": 1.59, "Sr14": 1.63, "Sr15": 1.57, "Sr16": 1.6, "Sr17": 1.62, "Sr18": 1.62, "O1": -1.3, "O2": -1.28, "O3": -1.37, "O4": -1.29, "O5": -1.33, "O6": -1.25, "O7": -1.18, "O8": -1.29, "O9": -1.26, "O10": -1.26, "O11": -1.25, "O12": -1.32, "O13": -1.31, "O14": -1.32, "O15": -1.27, "O16": -1.26, "O17": -1.26, "O18": -1.25, "O19": -1.26, "O20": -1.39, "O21": -1.34, "O22": -1.22, "O23": -1.3, "O24": -1.32, "O25": -1.26, "O26": -1.2, "O27": -1.28, "O28": -1.31, "O29": -1.25, "O30": -1.2, "O31": -1.29, "O32": -1.29, "O33": -1.31, "O34": -1.33, "O35": -1.3, "O36": -1.29}, "mean_basin_volumes_Å3": {"Sr": 16.3, "Mo": 8.4, "O": 14.2}}, "ground_state": {"method": "r²SCAN", "program": "our DFT code", "energy_above_hull_meV_per_atom": 0, "magnetic_order": "none"}, "run_times": {"this_property": ["Our DFT code, r²SCAN single point with Bader charges (60 atoms, 4×4×4 k-mesh): 3.0 min on 16 vCPUs (Intel Xeon)."]}}